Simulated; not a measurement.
{"series": "Thermal ALD from TiBr4 and SiH4 and then H2", "what_changes": "the film or its face", "about": "These values are gathered from the members' own records, and the series may have further members that aren't given here. A pair of members is compared in the methods that have both. The methods disagree on it if two put it in opposite orders, each by more than any stated margin, and it's otherwise too close to tell if one is within that margin. Signs are counted likewise. A percentage is null where the mean size is within the margin. Agreement between methods doesn't show that they're right.", "quantities": [{"quantity": "the lowest temperature at which the film grows, limited or not, in K", "methods_and_checks": ["Our own mean-field simulations of thermal ALD on one face of the film, every 25 °C from 50 to 650 °C, with rate constants from plane-wave DFT: rev-vdW-DF2's structures and vibrations, and each functional's single points. The model has only the film's own surface and buries free carbon only where a quantity says so, so it can miss the decomposition that ends a real window. It assumes that by-products never return, so that an uphill cycle can run, that a dose of Si or B limits itself, and that just one layer of a compound film can react in a cycle, and mixes freely. It also assumes that H and a co-reactant's own species don't crowd the precursor's, though in DFT's layers they do. Many windows rest on that, so a note gives rev-vdW-DF2's value with shared crowding where it differs. Each cycle has its own list of steps, whose choice can change a carbon-bearing precursor's growth hundreds of times, and decide whether there is any. A full layer can jam, since a step's products need their whole size in it, which can give a false lack of growth. Growth counts as the film's where it's near its composition, the precursor doesn't go on depositing with its residues, and no one foreign solid stays favoured, with over one atom a nm² of its foreign elements on the face, through all the doses (in unlimited growth, the precursor's) of the last cycle, or of most of the last ones where they swing. One usually is after some dose, so a real film may be impure. Growth doesn't count as self-limited where a longer dose of the precursor, or of a co-reactant with Al or Zn, was found to raise the deposit steeply, to several layers. All four functionals put every checked deposition from a halide, a carbonyl or RuO4 too far uphill, by about half of its enthalpy's mean size, so a lack of growth, or etching, may be false even where they agree. This model missed our pass mark against published processes (70% of each outcome right, and temperatures within 50 K, better than guessing their median and 75% in order). So did an earlier version, whose cases guided its changes. It ran at its own doses, on flat faces, and is fitted to no case, but wasn't built blind to any. Growth counted, self-limited or not, at any temperature that the paper tried, unless one foreign solid stayed favoured. The figures are rev-vdW-DF2's. Its new cases are too few for a pass. Of 6 processes that grew the metal, it grew it in 3, but all of those are just old cases with one more dose. In 6 that grew an oxide or a nitride, it grew no metal, but nothing else either. For 7 precursors, its temperatures of decomposition were a mean 219 K from the published ones (42% of the absolute temperature; +162 K with its sign), or 120 K (23%; +40 K) if their carbon can become graphite, against 85 K for guessing their median. Many of the published ones are only upper bounds, and one is disputed. On the old cases, which are no test of the changes, it grew the metal in 19 of the 24 that did (RPBE in 4, and rev-vdW-DF2 in 2 if every adsorbate crowds every other), and wrongly in 3 of the 11 that didn't. It was off by 78 K (16%; +58 K) in 18 lowest reported temperatures of growth, against 47 K for guessing, and by 267 K (50%; +255 K) in 8 of decomposition, or 126 K (24%; +37 K) with graphite, against 86 K. Temperatures outside 50 to 650 °C count as those ends, and without graphite 9 of the 15 precursors didn't decompose below 650 °C. Most of the processes that grew the metal burn the ligands of Ru, Rh or Ir, and none confirms the model's growth from a chloride, or of a silicide or an aluminide. The model also missed our pass mark on published processes for Co, Cu, Ni, Pt, W and four nitrides, with no silicide or aluminide among them. They were listed beforehand, but the model was then changed after runs on closely related cycles, and a few weren't calculated. In rev-vdW-DF2 it grew the metal in 13 of 15 that did (7 if every adsorbate crowds every other, and 4 in RPBE), though two of those were only a Cu precursor's own decomposition. The count stayed at 13 until more of nitrogen's steps were added, which made it 14, but that came after these results had been seen, so the gain is no test. It grew the metal in just 2 of 12 more that had been set aside as poorer tests. It grew a conducting nitride in 2 of 10 that did, and only from 450 °C. Of 28 that gave an oxide, another nitride or nothing, it wrongly grew the conductor in 11 (4 with that crowding), and nothing in 14. With O₂ or O₃ as the only co-reactant, all 12 processes of Co, Cu, Ni and W really gave oxides, but it gave the metal in 7. It was off by a mean 122 K (23% of the absolute temperature; +89 K with its sign) in 11 lowest reported temperatures of growth, most of all on the nitrides, against 79 K for guessing their median. In 11 temperatures of decomposition, many only bounds and none on Cu or Ni, it was off by 264 K (51%; +264 K), or 135 K (26%; +84 K) with graphite, against 66 K. Those figures count as 650 °C the 2 that didn't grow below that, and the 7 that didn't decompose (1 with graphite)."], "members": [{"member": "C49-TiSi₂(021)", "note": "None up to 923 K in RPBE. With shared crowding, 623 K. ", "rev-vdW-DF2": 523.0, "r²SCAN+rVV10": 598.0, "optB88-vdW": 523.0}, {"member": "C54-TiSi₂(111)", "note": "None up to 923 K in RPBE. With shared crowding, none. Near or below the simulated amounts of Si*, DFT's layers rebuild the face or react, so their saturation is unsure, and a real face may go on reacting.", "rev-vdW-DF2": 373.0, "r²SCAN+rVV10": 373.0, "optB88-vdW": 498.0}, {"member": "C54-TiSi₂(131)", "note": "With shared crowding, 723 K. Up to 400 °C the film is etched as TiBr3 in only some functionals (400 °C in RPBE), so that may be their error. Near or below the simulated amounts of Si*, DFT's layers rebuild the face or react, so their saturation is unsure, and a real face may go on reacting.", "rev-vdW-DF2": 648.0, "r²SCAN+rVV10": 673.0, "optB88-vdW": 648.0, "RPBE": 573.0}, {"member": "TiSi(210)", "note": "None up to 923 K in rev-vdW-DF2, r²SCAN+rVV10, optB88-vdW and RPBE. "}], "agreement": {"all methods but RPBE": {"on_each_member's_sign": {"agree": 3, "disagree": 0}, "on_each_pair's_order": {"agree": 2, "disagree": 0, "too_close_to_tell": 1}}, "all methods": {"on_each_member's_sign": {"agree": 3, "disagree": 0}, "on_each_pair's_order": {"agree": 2, "disagree": 0, "too_close_to_tell": 1}}, "r²SCAN+rVV10 against rev-vdW-DF2": {"on_each_member's_sign": {"agree": 3, "disagree": 0}, "on_each_pair's_order": {"agree": 3, "disagree": 0}, "mean_difference": 33.3, "mean_absolute_difference_as_percent_of_the_mean_size": 6.5, "mean_absolute_difference_in_changes_between_members_as_percent_of_their_mean_size": 27.3}, "optB88-vdW against rev-vdW-DF2": {"on_each_member's_sign": {"agree": 3, "disagree": 0}, "on_each_pair's_order": {"agree": 2, "disagree": 0, "too_close_to_tell": 1}, "mean_difference": 41.7, "mean_absolute_difference_as_percent_of_the_mean_size": 8.1, "mean_absolute_difference_in_changes_between_members_as_percent_of_their_mean_size": 45.5}}}, {"quantity": "the width of the film's window of self-limited growth up to 400 °C, in K (25 for each temperature in it)", "methods_and_checks": ["Our own mean-field simulations of thermal ALD on one face of the film, every 25 °C from 50 to 650 °C, with rate constants from plane-wave DFT: rev-vdW-DF2's structures and vibrations, and each functional's single points. The model has only the film's own surface and buries free carbon only where a quantity says so, so it can miss the decomposition that ends a real window. It assumes that by-products never return, so that an uphill cycle can run, that a dose of Si or B limits itself, and that just one layer of a compound film can react in a cycle, and mixes freely. It also assumes that H and a co-reactant's own species don't crowd the precursor's, though in DFT's layers they do. Many windows rest on that, so a note gives rev-vdW-DF2's value with shared crowding where it differs. Each cycle has its own list of steps, whose choice can change a carbon-bearing precursor's growth hundreds of times, and decide whether there is any. A full layer can jam, since a step's products need their whole size in it, which can give a false lack of growth. Growth counts as the film's where it's near its composition, the precursor doesn't go on depositing with its residues, and no one foreign solid stays favoured, with over one atom a nm² of its foreign elements on the face, through all the doses (in unlimited growth, the precursor's) of the last cycle, or of most of the last ones where they swing. One usually is after some dose, so a real film may be impure. Growth doesn't count as self-limited where a longer dose of the precursor, or of a co-reactant with Al or Zn, was found to raise the deposit steeply, to several layers. All four functionals put every checked deposition from a halide, a carbonyl or RuO4 too far uphill, by about half of its enthalpy's mean size, so a lack of growth, or etching, may be false even where they agree. This model missed our pass mark against published processes (70% of each outcome right, and temperatures within 50 K, better than guessing their median and 75% in order). So did an earlier version, whose cases guided its changes. It ran at its own doses, on flat faces, and is fitted to no case, but wasn't built blind to any. Growth counted, self-limited or not, at any temperature that the paper tried, unless one foreign solid stayed favoured. The figures are rev-vdW-DF2's. Its new cases are too few for a pass. Of 6 processes that grew the metal, it grew it in 3, but all of those are just old cases with one more dose. In 6 that grew an oxide or a nitride, it grew no metal, but nothing else either. For 7 precursors, its temperatures of decomposition were a mean 219 K from the published ones (42% of the absolute temperature; +162 K with its sign), or 120 K (23%; +40 K) if their carbon can become graphite, against 85 K for guessing their median. Many of the published ones are only upper bounds, and one is disputed. On the old cases, which are no test of the changes, it grew the metal in 19 of the 24 that did (RPBE in 4, and rev-vdW-DF2 in 2 if every adsorbate crowds every other), and wrongly in 3 of the 11 that didn't. It was off by 78 K (16%; +58 K) in 18 lowest reported temperatures of growth, against 47 K for guessing, and by 267 K (50%; +255 K) in 8 of decomposition, or 126 K (24%; +37 K) with graphite, against 86 K. Temperatures outside 50 to 650 °C count as those ends, and without graphite 9 of the 15 precursors didn't decompose below 650 °C. Most of the processes that grew the metal burn the ligands of Ru, Rh or Ir, and none confirms the model's growth from a chloride, or of a silicide or an aluminide. The model also missed our pass mark on published processes for Co, Cu, Ni, Pt, W and four nitrides, with no silicide or aluminide among them. They were listed beforehand, but the model was then changed after runs on closely related cycles, and a few weren't calculated. In rev-vdW-DF2 it grew the metal in 13 of 15 that did (7 if every adsorbate crowds every other, and 4 in RPBE), though two of those were only a Cu precursor's own decomposition. The count stayed at 13 until more of nitrogen's steps were added, which made it 14, but that came after these results had been seen, so the gain is no test. It grew the metal in just 2 of 12 more that had been set aside as poorer tests. It grew a conducting nitride in 2 of 10 that did, and only from 450 °C. Of 28 that gave an oxide, another nitride or nothing, it wrongly grew the conductor in 11 (4 with that crowding), and nothing in 14. With O₂ or O₃ as the only co-reactant, all 12 processes of Co, Cu, Ni and W really gave oxides, but it gave the metal in 7. It was off by a mean 122 K (23% of the absolute temperature; +89 K with its sign) in 11 lowest reported temperatures of growth, most of all on the nitrides, against 79 K for guessing their median. In 11 temperatures of decomposition, many only bounds and none on Cu or Ni, it was off by 264 K (51%; +264 K), or 135 K (26%; +84 K) with graphite, against 66 K. Those figures count as 650 °C the 2 that didn't grow below that, and the 7 that didn't decompose (1 with graphite)."], "members": [{"member": "C49-TiSi₂(021)", "note": "With shared crowding, 75 K. ", "RPBE": 0.0}, {"member": "C54-TiSi₂(111)", "note": "With shared crowding, 0 K. Near or below the simulated amounts of Si*, DFT's layers rebuild the face or react, so their saturation is unsure, and a real face may go on reacting.", "RPBE": 0.0}, {"member": "C54-TiSi₂(131)", "note": "With shared crowding, 0 K. Up to 400 °C the film is etched as TiBr3 in only some functionals (400 °C in RPBE), so that may be their error. Near or below the simulated amounts of Si*, DFT's layers rebuild the face or react, so their saturation is unsure, and a real face may go on reacting."}, {"member": "TiSi(210)", "rev-vdW-DF2": 0.0, "r²SCAN+rVV10": 0.0, "optB88-vdW": 0.0, "RPBE": 0.0}]}]}